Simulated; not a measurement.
{"material": "Fm-3m GeTe(110) on P2₁/m PbTi₃O₇(100)", "family": "junctions of semiconductors and insulators", "design": {"substrate": "PbTi3O7", "film": "GeTe Fm-3m", "fit": 1}, "method": "One abrupt interface between two stoichiometric slabs in vacuum, at 0 K, with the film strained to the substrate. Indices are on the axes of each space group's standard setting. Each crystal was relaxed beforehand in r²SCAN+rVV10 in VASP. The learned potential PET-MAD ranked its faces and endings, and with D3 chose the arrangement, and but for magnetic metals and some other magnets set the film's thinning and inner displacements and each slab's far face, which DFT holds as they are. r²SCAN+rVV10 in our DFT code (PAW, 480 eV, dipole correction) relaxed up to 6 Å on each side of the interface, and the same atoms of each slab alone, for up to three pairs of endings. The values are those of the pair with the highest work of separation less the cost of its two cuts, which is the potential's less what the bare slabs gain in DFT. Band edges are those of the unstrained bulk crystals in HSE06, plus any spin–orbit shift from r²SCAN in VASP, lined up by the atoms' potentials in each slab's middle, and followed to the interface along any field there.", "check_against_measurements": {"summary": "The valence offsets were compared with published measurements on 103 pairs, whatever face was measured, and the conduction offsets on 40, many of them derived from measured gaps. They were 0.91 and 0.93 eV off (root mean square). Half of the valence offsets were within 0.38 eV, but 19 missed by over 1 eV, and the worst by 3.9 eV. Sorted afterwards, those with a face that is said to be made neutral by a partly filled plane, or with a warning of a field, did no better than predicting no change, and those with a gap of over 6 eV were about 1.2 eV off. The work and the dipole are unchecked. About a fifth of the library was added after this comparison: most of its magnets, ordered alloys and semimetals, every crystal of over 24 atoms, and those with Pr, Nd or a noble gas.", "properties": {"valence offset": {"bar": "missed, with a mean error in a change of 0.92 eV, against a bar of 0.35 and 1.76 for predicting no change", "least_change_taken_as_resolved": "0.95 eV"}, "conduction offset": {"bar": "missed, with a mean error in a change of 0.70 eV, against a bar of 0.35 and 1.42 for predicting no change", "least_change_taken_as_resolved": "0.95 eV"}}}, "known_limit": "Our DFT code often warns that a k-mesh, which is shifted off Γ, lacks the crystal's symmetry. For 107 bulk crystals with that warning, the HSE06 gaps were within 0.1 eV of VASP's. Its effect on the slabs is untested.", "warnings": ["Spin–orbit coupling may close or invert GeTe's gap, which these edges don't allow for, so they may be out by a few tenths of an eV.", "Nothing tests how far the two crystals would react in time, or whether this interface could be grown. Other faces, endings or oxygen contents can give very different values."], "caution": "Some of these results are doubtful; see the notes after them.", "substrate": {"formula": "PbTi3O7", "space_group": "P2_1/m", "lattice_lengths_A": [6.585, 3.808, 10.722], "face": "(100)", "cells_in_the_ending": 1, "outer_planes_before_relaxing": "PbO, O at 1.0 Å, TiO₂ at 1.6 Å, Ti at 2.0 Å (the cut goes through a plane of Pb₂O, and leaves it partly filled, with PbO)", "on_the_relaxed_bare_face": "each element's outermost atom lies at a depth of 0.0 Å for Pb, 0.5 Å for O and 1.9 Å for Ti", "hse06_gap_eV": 3.29, "r2scan_rvv10_gap_without_spin_orbit_coupling_eV": 2.32, "spin_orbit_coupling_included": true, "bare_ionisation_energy_eV": 5.83, "bare_electron_affinity_eV": 2.54}, "film": {"formula": "GeTe", "space_group": "Fm-3m", "lattice_lengths_A": [5.945, 5.945, 5.945], "face": "(110)", "cells_in_the_ending": 1, "outer_planes_before_relaxing": "GeTe, GeTe at 2.1 Å", "on_the_relaxed_bare_face": "each element's outermost atom lies at a depth of 0.0 Å for Te and 0.2 Å for Ge", "note": "The lattice lengths are the unstrained crystal's, and the bare levels the strained film's.", "hse06_gap_eV": 0.28, "r2scan_rvv10_gap_without_spin_orbit_coupling_eV": 0.12, "spin_orbit_coupling_included": true, "bare_ionisation_energy_eV": 4.62, "bare_electron_affinity_eV": 4.34}, "fit": "3 cells of GeTe(110) on 2 of PbTi₃O₇(100), with [1-1-2] along [010], in 81.7 Å² and 198 atoms; the film is strained by +4.6% and +4.1% in the plane and −2.1% along its normal", "values": {"valence_offset_eV": 2.23, "conduction_offset_eV": -0.77, "work_of_separation_J_per_m2": 0.45, "shortest_distance_across_A": 1.85, "interface_dipole_eV": 1.02, "alignment": "straddling (type I), with the lower conduction edge in GeTe and the higher valence edge in GeTe"}, "standard_errors": {}, "definitions": {"valence_offset_eV": "The film's valence edge less the substrate's.", "conduction_offset_eV": "The film's conduction edge less the substrate's.", "work_of_separation_J_per_m2": "The energy to part the interface into two relaxed slabs, with the film still strained.", "shortest_distance_across_A": "The shortest distance between an atom of the substrate and one of the film.", "interface_dipole_eV": "How far joining raises the film's levels against the substrate's, from where a common vacuum level puts them."}, "search": ["the learned potential PET-MAD, with D3's dispersion, relaxed 32 placings, and has a work of separation of 0.44 J/m² for this one", "PbTi₃O₇ ends, before relaxing and in one cell of its face, in PbO, O at 1.0 Å, TiO₂ at 1.6 Å, Ti at 2.0 Å (the cut goes through a plane of Pb₂O, and leaves it partly filled, with PbO)", "GeTe ends, before relaxing and in one cell of its face, in GeTe, GeTe at 2.1 Å"], "other_endings": [], "bonding": "shortest distance across 1.85 Å (Ge–O, the film's atom first); contacts within 1.17 times their covalent radii and 0.7 Å of both atoms' shortest: Ge–O 1.2 per nm² at 1.85 Å, Ge–Pb 1.2 per nm² at 2.99 Å, Te–Pb 1.2 per nm² at 3.32 Å", "structure": {"cell_A": [[7.616, 0.0, 0.0], [0.0, 10.722, 0.0], [0.0, 0.0, 56.0]], "symbols": "Pb O O O Ti O Ti O O Ti O O Ti O O Ti O Ti O O O Pb Pb O O O Ti O Ti O O Ti O O Ti O O Ti O Ti O O O Pb Pb O O O Ti O Ti O O Ti O O Ti O O Ti O Ti O O O Pb Pb O O O Ti O Ti O O Ti O O Ti O O Ti O Ti O O O Pb Pb O O O Ti O Ti O O Ti O O Ti O O Ti O Ti O O O Pb Pb O O O Ti O Ti O O Ti O O Ti O O Ti O Ti O O O Pb Ge Te Ge Te Ge Te Ge Te Ge Te Ge Te Ge Te Ge Te Ge Te Ge Te Ge Te Ge Te Ge Te Ge Te Ge Te Ge Te Ge Te Ge Te Ge Te Ge Te Ge Te Ge Te Ge Te Ge Te Ge Te Ge Te Ge Te Ge Te Ge Te Ge Te Ge Te Ge Te Ge Te", "substrate_atoms": 132, "positions_from_the_learned_potential_A": [[2.68, 4.62, 6.89], [1.06, 6.36, 7.23], [0.9, 3.63, 7.89], [2.85, 0.63, 8.45], [2.87, 9.65, 8.69], [0.97, 9.14, 8.32], [0.98, 7.16, 8.78], [2.88, 7.55, 9.14], [0.95, 5.49, 9.77], [0.92, 3.53, 9.71], [2.83, 3.2, 9.85], [0.94, 1.58, 10.21], [2.84, 1.29, 10.35], [2.86, 9.93, 10.53], [0.96, 7.81, 11.08], [2.87, 8.14, 11.39], [2.86, 6.2, 11.73], [0.96, 5.78, 11.71], [0.94, 3.97, 11.74], [2.85, 1.45, 12.21], [2.86, 8.66, 13.07], [0.95, 0.26, 13.31], [2.86, 3.49, 13.4], [0.95, 5.81, 13.65], [0.95, 2.31, 14.44], [2.86, 10.49, 14.98], [2.86, 8.67, 15.01], [0.95, 8.26, 15.03], [0.95, 6.25, 15.36], [2.86, 6.67, 15.68], [0.95, 4.53, 16.18], [0.95, 2.54, 16.28], [2.86, 2.22, 16.45], [0.95, 0.59, 16.79], [2.86, 0.27, 16.95], [2.86, 9.01, 17.05], [0.95, 6.86, 17.55], [2.86, 7.28, 17.87], [2.86, 5.27, 18.2], [0.95, 4.86, 18.22], [0.95, 3.04, 18.25], [2.86, 0.5, 18.79], [2.86, 7.72, 19.59], [0.95, 10.04, 19.83], [2.86, 2.55, 19.92], [0.95, 4.88, 20.16], [0.95, 1.35, 21.02], [2.86, 9.57, 21.48], [2.84, 7.75, 21.51], [0.94, 7.34, 21.52], [0.95, 5.39, 21.85], [2.85, 5.74, 22.14], [0.96, 3.6, 22.71], [0.96, 1.51, 22.88], [2.88, 1.25, 22.98], [0.97, 10.34, 23.4], [2.89, 10.02, 23.47], [2.84, 8.07, 23.47], [0.92, 5.95, 24.05], [2.81, 6.41, 24.47], [2.86, 4.4, 24.9], [0.96, 3.88, 24.55], [0.98, 2.17, 24.8], [2.97, 10.13, 25.3], [2.58, 7.15, 25.98], [1.31, 9.06, 26.31], [6.48, 4.62, 6.89], [4.87, 6.36, 7.23], [4.71, 3.63, 7.89], [6.66, 0.63, 8.45], [6.68, 9.65, 8.69], [4.77, 9.14, 8.32], [4.79, 7.16, 8.78], [6.69, 7.55, 9.14], [4.76, 5.49, 9.77], [4.73, 3.53, 9.71], [6.64, 3.2, 9.85], [4.74, 1.58, 10.21], [6.65, 1.29, 10.35], [6.67, 9.93, 10.53], [4.77, 7.81, 11.08], [6.67, 8.14, 11.39], [6.67, 6.2, 11.73], [4.77, 5.78, 11.71], [4.75, 3.97, 11.74], [6.65, 1.45, 12.21], [6.66, 8.66, 13.07], [4.76, 0.26, 13.31], [6.66, 3.49, 13.4], [4.76, 5.81, 13.65], [4.76, 2.31, 14.44], [6.66, 10.49, 14.98], [6.66, 8.67, 15.01], [4.76, 8.26, 15.03], [4.76, 6.25, 15.36], [6.66, 6.67, 15.68], [4.76, 4.53, 16.18], [4.76, 2.54, 16.28], [6.66, 2.22, 16.45], [4.76, 0.59, 16.79], [6.66, 0.27, 16.95], [6.66, 9.01, 17.05], [4.76, 6.86, 17.55], [6.66, 7.28, 17.87], [6.66, 5.27, 18.2], [4.76, 4.86, 18.22], [4.76, 3.04, 18.25], [6.66, 0.5, 18.79], [6.66, 7.72, 19.59], [4.76, 10.04, 19.83], [6.66, 2.55, 19.92], [4.76, 4.88, 20.16], [4.78, 1.36, 20.98], [6.66, 9.55, 21.52], [6.67, 7.77, 21.52], [4.76, 7.34, 21.53], [4.75, 5.42, 21.82], [6.65, 5.73, 22.18], [4.75, 3.61, 22.7], [4.79, 1.52, 22.8], [6.67, 1.26, 23.03], [4.78, 10.38, 23.32], [6.68, 10.0, 23.61], [6.69, 8.04, 23.55], [4.76, 5.97, 24.11], [6.65, 6.35, 24.44], [6.64, 4.36, 24.87], [4.74, 3.92, 24.51], [4.75, 2.17, 24.82], [6.59, 10.13, 25.37], [6.67, 6.84, 26.17], [4.8, 0.42, 26.34], [7.09, 6.93, 48.91], [2.32, 4.92, 49.11], [3.38, 6.86, 47.29], [1.03, 8.52, 47.13], [7.06, 6.94, 44.8], [2.3, 4.94, 44.88], [3.48, 6.79, 42.87], [0.94, 8.58, 42.87], [7.29, 6.79, 40.82], [2.21, 5.0, 40.82], [3.48, 6.79, 38.76], [0.94, 8.58, 38.76], [7.29, 6.79, 36.7], [2.21, 5.0, 36.7], [3.48, 6.79, 34.65], [0.94, 8.58, 34.65], [7.04, 6.95, 32.71], [2.28, 4.96, 32.65], [3.28, 6.88, 30.28], [1.02, 8.66, 30.45], [6.9, 6.92, 27.99], [2.14, 4.94, 28.45], [2.02, 10.5, 48.91], [4.86, 8.5, 49.11], [5.92, 10.44, 47.29], [3.57, 1.38, 47.13], [1.99, 10.52, 44.8], [4.84, 8.52, 44.88], [6.02, 10.36, 42.87], [3.48, 1.43, 42.87], [2.21, 10.36, 40.82], [4.75, 8.58, 40.82], [6.02, 10.36, 38.76], [3.48, 1.43, 38.76], [2.21, 10.36, 36.7], [4.75, 8.58, 36.7], [6.02, 10.36, 34.65], [3.48, 1.43, 34.65], [1.91, 10.42, 32.64], [4.83, 8.52, 32.64], [5.91, 10.39, 30.28], [3.57, 1.43, 30.42], [1.96, 10.61, 28.78], [4.72, 8.53, 28.44], [4.56, 3.35, 48.91], [7.4, 1.35, 49.11], [0.84, 3.29, 47.29], [6.11, 4.95, 47.13], [4.52, 3.37, 44.8], [7.38, 1.37, 44.88], [0.94, 3.22, 42.87], [6.02, 5.0, 42.87], [4.75, 3.22, 40.82], [7.29, 1.43, 40.82], [0.94, 3.22, 38.76], [6.02, 5.0, 38.76], [4.75, 3.22, 36.7], [7.29, 1.43, 36.7], [0.94, 3.22, 34.65], [6.02, 5.0, 34.65], [4.54, 3.42, 32.64], [7.34, 1.34, 32.67], [0.7, 3.38, 30.29], [5.9, 4.86, 30.24], [4.35, 3.34, 28.53], [7.39, 1.42, 28.46]], "relaxed_positions_A": [[2.68, 4.62, 6.89], [1.06, 6.36, 7.23], [0.9, 3.63, 7.89], [2.85, 0.63, 8.45], [2.87, 9.65, 8.69], [0.97, 9.14, 8.32], [0.98, 7.16, 8.78], [2.88, 7.55, 9.14], [0.95, 5.49, 9.77], [0.92, 3.53, 9.71], [2.83, 3.2, 9.85], [0.94, 1.58, 10.21], [2.84, 1.29, 10.35], [2.86, 9.93, 10.53], [0.96, 7.81, 11.08], [2.87, 8.14, 11.39], [2.86, 6.2, 11.73], [0.96, 5.78, 11.71], [0.94, 3.97, 11.74], [2.85, 1.45, 12.21], [2.86, 8.66, 13.07], [0.95, 0.26, 13.31], [2.86, 3.49, 13.4], [0.95, 5.81, 13.65], [0.95, 2.31, 14.44], [2.86, 10.49, 14.98], [2.86, 8.67, 15.01], [0.95, 8.26, 15.03], [0.95, 6.25, 15.36], [2.86, 6.67, 15.68], [0.95, 4.53, 16.18], [0.95, 2.54, 16.28], [2.86, 2.22, 16.45], [0.95, 0.59, 16.79], [2.86, 0.27, 16.95], [2.86, 9.01, 17.05], [0.95, 6.86, 17.55], [2.86, 7.28, 17.87], [2.86, 5.27, 18.2], [0.95, 4.86, 18.22], [0.95, 3.04, 18.25], [2.86, 0.5, 18.79], [2.86, 7.72, 19.59], [0.95, 10.04, 19.83], [2.86, 2.55, 19.92], [0.95, 4.88, 20.16], [0.95, 1.36, 21.02], [2.85, 9.56, 21.48], [2.84, 7.75, 21.53], [0.94, 7.32, 21.52], [0.94, 5.38, 21.85], [2.85, 5.72, 22.15], [0.96, 3.59, 22.71], [0.95, 1.51, 22.88], [2.87, 1.24, 22.97], [0.96, 10.34, 23.43], [2.89, 10.01, 23.48], [2.82, 8.06, 23.47], [0.92, 5.94, 24.05], [2.81, 6.4, 24.47], [2.86, 4.39, 24.89], [0.96, 3.87, 24.56], [0.98, 2.16, 24.8], [3.01, 10.1, 25.3], [2.6, 7.13, 26.0], [1.34, 9.05, 26.32], [6.48, 4.62, 6.89], [4.87, 6.36, 7.23], [4.71, 3.63, 7.89], [6.66, 0.63, 8.45], [6.68, 9.65, 8.69], [4.77, 9.14, 8.32], [4.79, 7.16, 8.78], [6.69, 7.55, 9.14], [4.76, 5.49, 9.77], [4.73, 3.53, 9.71], [6.64, 3.2, 9.85], [4.74, 1.58, 10.21], [6.65, 1.29, 10.35], [6.67, 9.93, 10.53], [4.77, 7.81, 11.08], [6.67, 8.14, 11.39], [6.67, 6.2, 11.73], [4.77, 5.78, 11.71], [4.75, 3.97, 11.74], [6.65, 1.45, 12.21], [6.66, 8.66, 13.07], [4.76, 0.26, 13.31], [6.66, 3.49, 13.4], [4.76, 5.81, 13.65], [4.76, 2.31, 14.44], [6.66, 10.49, 14.98], [6.66, 8.67, 15.01], [4.76, 8.26, 15.03], [4.76, 6.25, 15.36], [6.66, 6.67, 15.68], [4.76, 4.53, 16.18], [4.76, 2.54, 16.28], [6.66, 2.22, 16.45], [4.76, 0.59, 16.79], [6.66, 0.27, 16.95], [6.66, 9.01, 17.05], [4.76, 6.86, 17.55], [6.66, 7.28, 17.87], [6.66, 5.27, 18.2], [4.76, 4.86, 18.22], [4.76, 3.04, 18.25], [6.66, 0.5, 18.79], [6.66, 7.72, 19.59], [4.76, 10.04, 19.83], [6.66, 2.55, 19.92], [4.76, 4.88, 20.16], [4.77, 1.38, 20.97], [6.67, 9.55, 21.51], [6.67, 7.77, 21.54], [4.76, 7.33, 21.53], [4.75, 5.41, 21.84], [6.65, 5.72, 22.19], [4.74, 3.6, 22.7], [4.78, 1.51, 22.8], [6.67, 1.25, 23.01], [4.77, 10.37, 23.29], [6.67, 9.99, 23.62], [6.69, 8.03, 23.55], [4.75, 5.95, 24.1], [6.64, 6.34, 24.45], [6.64, 4.35, 24.86], [4.74, 3.91, 24.52], [4.75, 2.15, 24.81], [6.52, 10.14, 25.37], [6.67, 6.84, 26.16], [4.78, 0.43, 26.4], [7.15, 6.9, 48.82], [2.38, 4.9, 49.02], [3.44, 6.84, 47.2], [1.09, 8.5, 47.04], [7.12, 6.92, 44.71], [2.36, 4.92, 44.79], [3.54, 6.77, 42.78], [1.0, 8.55, 42.78], [7.35, 6.77, 40.73], [2.27, 4.98, 40.73], [3.54, 6.77, 38.67], [1.0, 8.55, 38.67], [7.35, 6.77, 36.61], [2.27, 4.98, 36.61], [3.54, 6.77, 34.56], [1.0, 8.55, 34.56], [7.08, 6.96, 32.64], [2.32, 4.96, 32.57], [3.28, 6.91, 30.26], [1.05, 8.7, 30.39], [6.9, 6.92, 27.99], [2.14, 4.95, 28.43], [2.08, 10.48, 48.82], [4.92, 8.47, 49.02], [5.98, 10.41, 47.2], [3.63, 1.35, 47.04], [2.04, 10.49, 44.71], [4.9, 8.49, 44.79], [6.08, 10.34, 42.78], [3.54, 1.4, 42.78], [2.27, 10.34, 40.73], [4.81, 8.55, 40.73], [6.08, 10.34, 38.67], [3.54, 1.4, 38.67], [2.27, 10.34, 36.61], [4.81, 8.55, 36.61], [6.08, 10.34, 34.56], [3.54, 1.4, 34.56], [1.95, 10.46, 32.58], [4.87, 8.51, 32.55], [5.92, 10.41, 30.27], [3.57, 1.44, 30.43], [1.99, 10.67, 28.75], [4.74, 8.53, 28.43], [4.61, 3.33, 48.82], [7.46, 1.33, 49.02], [0.9, 3.27, 47.2], [6.16, 4.93, 47.04], [4.58, 3.35, 44.71], [7.44, 1.34, 44.79], [1.0, 3.19, 42.78], [6.08, 4.98, 42.78], [4.81, 3.19, 40.73], [7.35, 1.4, 40.73], [1.0, 3.19, 38.67], [6.08, 4.98, 38.67], [4.81, 3.19, 36.61], [7.35, 1.4, 36.61], [1.0, 3.19, 34.56], [6.08, 4.98, 34.56], [4.54, 3.42, 32.61], [7.37, 1.34, 32.58], [0.7, 3.39, 30.26], [5.91, 4.87, 30.16], [4.32, 3.37, 28.49], [7.41, 1.43, 28.45]], "largest_force_eV_per_A": 0.027}, "notes_on_the_results": {"warnings": ["PbTi₃O₇'s bare levels, and so the dipole, are those of its partly filled plane, and may be far from a real surface's. So may the line-up, where the crystals hardly bond.", "The joined cell has rearranged, moving an atom of Pb in PbTi₃O₇ by 2.0 Å, and another search could end elsewhere.", "Alone, the slab of PbTi₃O₇ has rearranged, moving an atom of Pb by 1.9 Å, much as in the joined cell. Its bare levels are that slab's, and the work is measured against it."]}, "run_times": ["structure search with the learned potential PET-MAD and D3 (198 atoms): 372 s on 16 vCPUs (Intel Xeon).", "r²SCAN+rVV10 potentials and edges of a bulk crystal in our DFT code, 2 runs (2 to 22 atoms): 3 to 18 s each on 16 vCPUs (AMD EPYC).", "HSE06 band edges of a bulk crystal in our DFT code (22 atoms): 10 s on 60 vCPUs (AMD EPYC).", "HSE06 band edges of a bulk crystal in our DFT code (2 atoms): 5 s on 16 vCPUs (AMD EPYC).", "r²SCAN+rVV10 relaxation of a slab in our DFT code, 3 runs (66 to 198 atoms): 80 to 1,118 s each on 16 vCPUs (Intel Xeon).", "r²SCAN+rVV10 single point of a slab in our DFT code, 3 runs (66 to 198 atoms): 73 to 643 s each on 16 vCPUs (Intel Xeon)."]}